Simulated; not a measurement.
{"series": "Adsorption of the compounds MI4 on amorphous Al₂O₃ with 7.2 OH per nm²", "what_changes": "the central atom M", "about": "These values are gathered from the members' own records, and the series may have further members that aren't given here. A pair of members is compared in the methods that have both. The methods disagree on it if two put it in opposite orders, each by more than any stated margin, and it's otherwise too close to tell if one is within that margin. Signs are counted likewise. A percentage is null where the mean size is within the margin. Agreement between methods doesn't show that they're right.", "quantities": [{"quantity": "adsorption energy, in eV", "methods_and_checks": ["Plane-wave PAW DFT, with one adsorbate in a periodic slab's cell. A learned potential proposed the poses, r²SCAN+rVV10 relaxed the best, and the other functionals took its lowest structure, which they relaxed again on metals and left as it was elsewhere, so another form may be lower in them. Each value is for the lowest structure found in which the adsorbate stays whole, counted from the clean slab and the free adsorbate, and is negative for binding. A member that reacted in every start, or in effect in its lowest structure, is missing. Reactions weren't searched for and no barrier was calculated, so a member with no remark on a lower product may be only metastable too. Members can also differ in their cell, as each one's coverage shows, and unlike surfaces in their slab's thickness and in how fully they're ended."], "members": [{"member": "SiI4", "note": "0.9 per nm²; Si bonded to the surface's O at 1.84 Å, hydrogen-bonded; counted from a metastable form of the clean slab; the search also met a lower product of a reaction, at -1.75 eV in r²SCAN+rVV10; its class is unchecked against measurements", "r²SCAN+rVV10": -0.82, "rev-vdW-DF2": -0.65, "RPBE-D3": -0.66, "HSE06-D3": -1.1, "ωB97M-V": -0.88}, {"member": "TiI4", "note": "0.9 per nm²; Ti bonded to the surface's O at 1.97 Å, hydrogen-bonded, with 1 I–Ti bond much stretched, with 2 O–H bonds of the slab opened; counted from a metastable form of the clean slab; its class is unchecked against measurements; its own record has a doubt", "r²SCAN+rVV10": -1.71, "rev-vdW-DF2": -1.31, "RPBE-D3": -1.33, "HSE06-D3": -2.22, "ωB97M-V": -1.96}, {"member": "HfI4", "note": "0.9 per nm²; Hf bonded to the surface's O at 2.14 Å, hydrogen-bonded, with 1 O–H bond of the slab opened; counted from a metastable form of the clean slab; its class is unchecked against measurements", "r²SCAN+rVV10": -2.39, "rev-vdW-DF2": -1.97, "RPBE-D3": -1.8, "HSE06-D3": -2.93, "ωB97M-V": -2.79}], "agreement": {"margin": 0.05, "all methods": {"on_each_member's_sign": {"agree": 3, "disagree": 0}, "on_each_pair's_order": {"agree": 3, "disagree": 0}}, "rev-vdW-DF2 against r²SCAN+rVV10": {"on_each_member's_sign": {"agree": 3, "disagree": 0}, "on_each_pair's_order": {"agree": 3, "disagree": 0}, "mean_difference": 0.33, "mean_absolute_difference_as_percent_of_the_mean_size": 20.1, "mean_absolute_difference_in_changes_between_members_as_percent_of_their_mean_size": 15.9}, "RPBE-D3 against r²SCAN+rVV10": {"on_each_member's_sign": {"agree": 3, "disagree": 0}, "on_each_pair's_order": {"agree": 3, "disagree": 0}, "mean_difference": 0.377, "mean_absolute_difference_as_percent_of_the_mean_size": 23.0, "mean_absolute_difference_in_changes_between_members_as_percent_of_their_mean_size": 27.4}, "HSE06-D3 against r²SCAN+rVV10": {"on_each_member's_sign": {"agree": 3, "disagree": 0}, "on_each_pair's_order": {"agree": 3, "disagree": 0}, "mean_difference": -0.443, "mean_absolute_difference_as_percent_of_the_mean_size": 27.0, "mean_absolute_difference_in_changes_between_members_as_percent_of_their_mean_size": 16.6}, "ωB97M-V against r²SCAN+rVV10": {"on_each_member's_sign": {"agree": 3, "disagree": 0}, "on_each_pair's_order": {"agree": 3, "disagree": 0}, "mean_difference": -0.237, "mean_absolute_difference_as_percent_of_the_mean_size": 14.4, "mean_absolute_difference_in_changes_between_members_as_percent_of_their_mean_size": 21.7}}}]}